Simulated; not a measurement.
{"material": "F-43m AlSb(110) on R3c Ag₃AsS₃(11-20)", "family": "junctions of semiconductors and insulators", "design": {"substrate": "Ag3AsS3", "film": "AlSb", "fit": 1}, "method": "One abrupt interface between two stoichiometric slabs in vacuum, at 0 K, with the film strained to the substrate. Indices are on the axes of each space group's standard setting. Each crystal was relaxed beforehand in r²SCAN+rVV10 in VASP. The learned potential PET-MAD ranked its faces and endings, and with D3 chose the arrangement, and but for magnetic metals and some other magnets set the film's thinning and inner displacements and each slab's far face, which DFT holds as they are. r²SCAN+rVV10 in our DFT code (PAW, 480 eV, dipole correction) relaxed up to 6 Å on each side of the interface, and the same atoms of each slab alone, for up to three pairs of endings. The values are those of the pair with the highest work of separation less the cost of its two cuts, which is the potential's less what the bare slabs gain in DFT. Band edges are those of the unstrained bulk crystals in HSE06, plus any spin–orbit shift from r²SCAN in VASP, lined up by the atoms' potentials in each slab's middle, and followed to the interface along any field there.", "check_against_measurements": {"summary": "The valence offsets were compared with published measurements on 103 pairs, whatever face was measured, and the conduction offsets on 40, many of them derived from measured gaps. They were 0.91 and 0.93 eV off (root mean square). Half of the valence offsets were within 0.38 eV, but 19 missed by over 1 eV, and the worst by 3.9 eV. Sorted afterwards, those with a face that is said to be made neutral by a partly filled plane, or with a warning of a field, did no better than predicting no change, and those with a gap of over 6 eV were about 1.2 eV off. The work and the dipole are unchecked. About a fifth of the library was added after this comparison: most of its magnets, ordered alloys and semimetals, every crystal of over 24 atoms, and those with Pr, Nd or a noble gas.", "properties": {"valence offset": {"bar": "missed, with a mean error in a change of 0.92 eV, against a bar of 0.35 and 1.76 for predicting no change", "least_change_taken_as_resolved": "0.95 eV"}, "conduction offset": {"bar": "missed, with a mean error in a change of 0.70 eV, against a bar of 0.35 and 1.42 for predicting no change", "least_change_taken_as_resolved": "0.95 eV"}}}, "known_limit": "Our DFT code often warns that a k-mesh, which is shifted off Γ, lacks the crystal's symmetry. For 107 bulk crystals with that warning, the HSE06 gaps were within 0.1 eV of VASP's. Its effect on the slabs is untested.", "warnings": ["Nothing tests how far the two crystals would react in time, or whether this interface could be grown. Other faces, endings or oxygen contents can give very different values."], "caution": "Some of these results are doubtful; see the notes after them.", "substrate": {"formula": "Ag3AsS3", "space_group": "R3c", "lattice_lengths_A": [10.714, 10.714, 8.835], "face": "(11-20)", "cells_in_the_ending": 1, "outer_planes_before_relaxing": "Ag, AgS₂ at 0.7 Å, Ag at 1.4 Å, As₂S₂ at 2.5 Å", "on_the_relaxed_bare_face": "each element's outermost atom lies at a depth of 0.0 Å for S, 0.6 Å for Ag and 1.8 Å for As", "hse06_gap_eV": 1.78, "r2scan_rvv10_gap_without_spin_orbit_coupling_eV": 1.21, "spin_orbit_coupling_included": true, "bare_ionisation_energy_eV": 5.5, "bare_electron_affinity_eV": 3.72}, "film": {"formula": "AlSb", "space_group": "F-43m", "lattice_lengths_A": [6.165, 6.165, 6.165], "face": "(110)", "cells_in_the_ending": 1, "outer_planes_before_relaxing": "AlSb, AlSb at 2.2 Å", "on_the_relaxed_bare_face": "each element's outermost atom lies at a depth of 0.0 Å for Sb and 0.8 Å for Al", "note": "The lattice lengths are the unstrained crystal's, and the bare levels the strained film's.", "hse06_gap_eV": 1.55, "r2scan_rvv10_gap_without_spin_orbit_coupling_eV": 1.45, "spin_orbit_coupling_included": true, "bare_ionisation_energy_eV": 5.11, "bare_electron_affinity_eV": 3.55}, "fit": "4 cells of AlSb(110) on 2 of Ag₃AsS₃(11-20), with [1-10] along [1-102], in 109.3 Å² and 228 atoms; the film is strained by +4.8% and −3.0% in the plane and −1.0% along its normal", "values": {"valence_offset_eV": 0.73, "conduction_offset_eV": 0.51, "work_of_separation_J_per_m2": 0.76, "shortest_distance_across_A": 2.3, "interface_dipole_eV": 0.34, "alignment": "staggered (type II), with the lower conduction edge in Ag₃AsS₃ and the higher valence edge in AlSb"}, "standard_errors": {}, "definitions": {"valence_offset_eV": "The film's valence edge less the substrate's.", "conduction_offset_eV": "The film's conduction edge less the substrate's.", "work_of_separation_J_per_m2": "The energy to part the interface into two relaxed slabs, with the film still strained.", "shortest_distance_across_A": "The shortest distance between an atom of the substrate and one of the film.", "interface_dipole_eV": "How far joining raises the film's levels against the substrate's, from where a common vacuum level puts them."}, "search": ["the learned potential PET-MAD, with D3's dispersion, relaxed 32 placings, and has a work of separation of 0.79 J/m² for this one", "Ag₃AsS₃ ends, before relaxing and in one cell of its face, in Ag, AgS₂ at 0.7 Å, Ag at 1.4 Å, As₂S₂ at 2.5 Å", "AlSb ends, before relaxing and in one cell of its face, in AlSb, AlSb at 2.2 Å"], "other_endings": [], "bonding": "shortest distance across 2.30 Å (Al–S, the film's atom first); contacts within 1.17 times their covalent radii and 0.7 Å of both atoms' shortest: Al–S 3.7 per nm² at 2.30–2.39 Å, Sb–Ag 6.4 per nm² at 2.66–3.00 Å, Al–Ag 0.9 per nm² at 3.00 Å", "structure": {"cell_A": [[-3.053, 7.977, 0.0], [-10.649, -7.977, 0.0], [0.0, 0.0, 64.0]], "symbols": "Ag Ag S S Ag S As As S Ag S S Ag Ag Ag Ag S S Ag S As As S Ag S S Ag Ag Ag Ag S S Ag S As As S Ag S S Ag Ag Ag Ag S S Ag S As As S Ag S S Ag Ag Ag Ag S S Ag S As As S Ag S S Ag Ag Ag Ag S S Ag S As As S Ag S S Ag Ag Ag Ag S S Ag S As As S Ag S S Ag Ag Ag Ag S S Ag S As As S Ag S S Ag Ag Ag Ag S S Ag S As As S Ag S S Ag Ag Ag Ag S S Ag S As As S Ag S S Ag Ag Al Sb Al Sb Al Sb Al Sb Al Sb Al Sb Al Sb Al Sb Al Sb Al Sb Al Sb Al Sb Al Sb Al Sb Al Sb Al Sb Al Sb Al Sb Al Sb Al Sb Al Sb Al Sb Al Sb Al Sb Al Sb Al Sb Al Sb Al Sb Al Sb Al Sb Al Sb Al Sb Al Sb Al Sb Al Sb Al Sb Al Sb Al Sb Al Sb Al Sb Al Sb Al Sb Al Sb Al Sb", "substrate_atoms": 140, "positions_from_the_learned_potential_A": [[-11.7, -5.18, 8.1], [-4.5, -2.43, 8.3], [-1.04, 0.23, 8.01], [-5.83, 4.06, 7.53], [-3.12, -0.14, 9.25], [-3.26, 2.91, 9.45], [-6.56, 0.8, 9.71], [-4.66, 4.74, 9.35], [-5.25, -1.05, 10.07], [-8.23, 3.8, 10.84], [-1.17, 0.38, 11.43], [-5.83, 4.21, 11.28], [-3.73, 1.81, 11.61], [-3.44, -1.59, 12.21], [-3.32, 6.38, 12.61], [-6.98, 1.6, 13.22], [-2.38, 4.24, 13.28], [-4.48, 0.35, 13.41], [-4.67, 3.76, 14.0], [-1.69, -0.98, 14.94], [-4.9, -3.1, 15.06], [-3.0, 0.89, 15.06], [-6.64, 3.01, 15.19], [-6.57, -0.22, 16.13], [-2.58, 4.34, 16.72], [-4.28, 0.26, 16.85], [-5.08, 5.59, 16.9], [-5.22, 2.39, 17.52], [-1.79, 2.39, 17.97], [-5.45, -2.39, 18.58], [-0.86, 0.26, 18.64], [-6.01, 4.34, 18.76], [-3.14, -0.22, 19.36], [-3.22, 3.01, 20.29], [-6.43, 0.89, 20.42], [-4.53, 4.87, 20.42], [-5.12, -0.98, 20.55], [-8.09, 3.76, 21.49], [-1.06, 0.35, 22.08], [-5.81, 4.24, 22.21], [-3.55, 1.6, 22.26], [-3.69, -1.59, 22.87], [-3.32, 6.38, 23.33], [-6.98, 1.6, 23.94], [-2.38, 4.24, 23.99], [-4.48, 0.35, 24.12], [-4.67, 3.76, 24.71], [-1.69, -0.98, 25.65], [-4.9, -3.1, 25.78], [-3.0, 0.89, 25.78], [-6.64, 3.01, 25.9], [-6.57, -0.22, 26.84], [-2.58, 4.34, 27.44], [-4.28, 0.26, 27.56], [-5.08, 5.59, 27.62], [-5.08, 2.39, 28.36], [-1.56, 2.46, 28.57], [-4.93, -2.38, 29.03], [-0.8, 0.33, 29.36], [-5.64, 4.32, 29.66], [-3.14, 0.05, 29.95], [-2.49, 3.11, 32.28], [-6.48, 0.9, 31.13], [-4.03, 4.83, 31.34], [-5.05, -0.93, 31.11], [-7.55, 3.65, 32.01], [-1.25, -0.45, 32.68], [-5.39, 4.32, 33.01], [-3.51, 0.9, 32.97], [-4.13, -1.85, 33.34], [-7.91, 2.79, 8.1], [-11.35, -2.43, 8.3], [-7.89, 0.23, 8.01], [-9.63, -3.91, 7.53], [-9.97, -0.14, 9.25], [-7.06, -5.06, 9.45], [-10.35, -7.17, 9.71], [-8.46, -3.24, 9.35], [-12.1, -1.05, 10.07], [-12.03, -4.18, 10.84], [-8.02, 0.38, 11.43], [-9.63, -3.77, 11.28], [-10.58, 1.81, 11.61], [-10.29, -1.59, 12.21], [-7.11, -1.59, 12.61], [-10.77, -6.38, 13.22], [-6.18, -3.73, 13.28], [-11.33, 0.35, 13.41], [-8.47, -4.21, 14.0], [-8.54, -0.98, 14.94], [-11.75, -3.1, 15.06], [-9.85, 0.89, 15.06], [-10.44, -4.97, 15.19], [-13.42, -0.22, 16.13], [-6.38, -3.64, 16.72], [-11.13, 0.26, 16.85], [-8.87, -2.39, 16.9], [-9.01, -5.58, 17.52], [-8.64, 2.39, 17.97], [-12.3, -2.39, 18.58], [-7.71, 0.26, 18.64], [-9.81, -3.64, 18.76], [-9.99, -0.22, 19.36], [-7.01, -4.97, 20.29], [-10.23, -7.09, 20.42], [-8.33, -3.1, 20.42], [-11.97, -0.98, 20.55], [-11.89, -4.21, 21.49], [-7.91, 0.35, 22.08], [-9.61, -3.73, 22.21], [-10.4, 1.6, 22.26], [-10.54, -1.59, 22.87], [-7.11, -1.59, 23.33], [-10.77, -6.38, 23.94], [-6.18, -3.73, 23.99], [-11.33, 0.35, 24.12], [-8.47, -4.21, 24.71], [-8.54, -0.98, 25.65], [-11.75, -3.1, 25.78], [-9.85, 0.89, 25.78], [-10.44, -4.97, 25.9], [-13.42, -0.22, 26.84], [-6.38, -3.64, 27.44], [-11.13, 0.26, 27.56], [-8.87, -2.39, 27.62], [-8.95, -5.51, 28.32], [-8.63, 2.41, 28.68], [-12.25, -2.4, 29.21], [-7.62, 0.29, 29.29], [-9.56, -3.57, 29.79], [-9.95, -0.23, 29.86], [-6.68, -4.88, 31.03], [-10.36, -7.37, 31.34], [-7.58, -2.85, 30.87], [-11.87, -1.05, 31.15], [-10.67, -4.6, 31.87], [-8.37, 0.71, 32.59], [-8.21, -2.85, 33.11], [-8.21, -5.84, 32.83], [-10.08, -1.05, 33.06], [-7.58, 1.79, 55.66], [-5.6, 0.24, 56.47], [-4.25, 0.6, 54.18], [-3.49, 3.14, 54.07], [-8.02, 1.61, 51.93], [-5.72, 0.16, 51.96], [-4.22, 0.62, 49.78], [-3.47, 3.15, 49.79], [-8.03, 1.61, 47.63], [-5.75, 0.16, 47.63], [-4.22, 0.62, 45.47], [-3.47, 3.15, 45.47], [-8.03, 1.61, 43.31], [-5.75, 0.16, 43.31], [-4.22, 0.62, 41.15], [-3.47, 3.15, 41.16], [-8.06, 1.61, 38.95], [-5.77, 0.18, 39.05], [-4.16, 0.59, 36.99], [-3.45, 3.13, 36.69], [-7.83, 1.45, 34.66], [-5.51, 0.2, 34.8], [-1.49, 3.78, 55.66], [-10.16, -5.74, 56.47], [-8.81, -5.38, 54.18], [-8.05, -2.84, 54.07], [-1.93, 3.61, 51.93], [-10.28, -5.82, 51.96], [-8.78, -5.37, 49.78], [-8.03, -2.83, 49.79], [-1.94, 3.61, 47.63], [-10.31, -5.82, 47.63], [-8.78, -5.37, 45.47], [-8.03, -2.83, 45.47], [-1.94, 3.61, 43.31], [-10.31, -5.82, 43.31], [-8.78, -5.37, 41.15], [-8.03, -2.83, 41.16], [-1.97, 3.58, 38.93], [-10.3, -5.82, 38.97], [-8.71, -5.32, 36.86], [-8.12, -2.74, 36.94], [-1.87, 3.61, 34.49], [-10.2, -5.77, 34.71], [-6.05, -2.2, 55.66], [-7.13, 4.23, 56.47], [-5.77, 4.59, 54.18], [-1.97, -0.85, 54.07], [-6.49, -2.38, 51.93], [-7.25, 4.15, 51.96], [-5.75, 4.61, 49.78], [-1.94, -0.83, 49.79], [-6.5, -2.37, 47.63], [-7.28, 4.15, 47.63], [-5.75, 4.61, 45.47], [-1.94, -0.83, 45.47], [-6.5, -2.37, 43.31], [-7.28, 4.15, 43.31], [-5.75, 4.61, 41.15], [-1.94, -0.83, 41.16], [-6.48, -2.37, 39.02], [-7.26, 4.14, 39.02], [-5.75, 4.56, 36.85], [-1.94, -0.88, 36.81], [-6.71, -2.24, 34.75], [-7.75, 4.04, 35.14], [-3.02, 7.77, 55.66], [-11.69, -1.75, 56.47], [-10.33, -1.4, 54.18], [-9.58, 1.14, 54.07], [-3.45, 7.59, 51.93], [-11.81, -1.83, 51.96], [-10.31, -1.38, 49.78], [-9.56, 1.16, 49.79], [-3.47, 7.6, 47.63], [-11.84, -1.83, 47.63], [-10.31, -1.38, 45.47], [-9.56, 1.16, 45.47], [-3.47, 7.6, 43.31], [-11.84, -1.83, 43.31], [-10.31, -1.38, 41.15], [-9.56, 1.16, 41.16], [-3.49, 7.6, 38.99], [-11.91, -1.85, 39.11], [-10.43, -1.41, 36.98], [-9.54, 1.09, 36.75], [-3.35, 7.67, 34.77], [-11.89, -1.85, 34.85]], "relaxed_positions_A": [[-11.7, -5.18, 8.1], [-4.5, -2.43, 8.3], [-1.04, 0.23, 8.01], [-5.83, 4.06, 7.53], [-3.12, -0.14, 9.25], [-3.26, 2.91, 9.45], [-6.56, 0.8, 9.71], [-4.66, 4.74, 9.35], [-5.25, -1.05, 10.07], [-8.23, 3.8, 10.84], [-1.17, 0.38, 11.43], [-5.83, 4.21, 11.28], [-3.73, 1.81, 11.61], [-3.44, -1.59, 12.21], [-3.32, 6.38, 12.61], [-6.98, 1.6, 13.22], [-2.38, 4.24, 13.28], [-4.48, 0.35, 13.41], [-4.67, 3.76, 14.0], [-1.69, -0.98, 14.94], [-4.9, -3.1, 15.06], [-3.0, 0.89, 15.06], [-6.64, 3.01, 15.19], [-6.57, -0.22, 16.13], [-2.58, 4.34, 16.72], [-4.28, 0.26, 16.85], [-5.08, 5.59, 16.9], [-5.22, 2.39, 17.52], [-1.79, 2.39, 17.97], [-5.45, -2.39, 18.58], [-0.86, 0.26, 18.64], [-6.01, 4.34, 18.76], [-3.14, -0.22, 19.36], [-3.22, 3.01, 20.29], [-6.43, 0.89, 20.42], [-4.53, 4.87, 20.42], [-5.12, -0.98, 20.55], [-8.09, 3.76, 21.49], [-1.06, 0.35, 22.08], [-5.81, 4.24, 22.21], [-3.55, 1.6, 22.26], [-3.69, -1.59, 22.87], [-3.32, 6.38, 23.33], [-6.98, 1.6, 23.94], [-2.38, 4.24, 23.99], [-4.48, 0.35, 24.12], [-4.67, 3.76, 24.71], [-1.69, -0.98, 25.65], [-4.9, -3.1, 25.78], [-3.0, 0.89, 25.78], [-6.64, 3.01, 25.9], [-6.57, -0.22, 26.84], [-2.58, 4.34, 27.44], [-4.28, 0.26, 27.56], [-5.08, 5.59, 27.62], [-4.93, 2.4, 28.42], [-1.63, 2.49, 28.65], [-4.9, -2.5, 29.11], [-0.84, 0.33, 29.31], [-5.59, 4.33, 29.67], [-3.18, 0.16, 30.03], [-2.41, 3.07, 32.19], [-6.44, 0.91, 31.14], [-3.94, 4.85, 31.36], [-5.06, -0.96, 31.09], [-7.57, 3.64, 32.15], [-1.25, -0.41, 32.58], [-5.3, 4.38, 33.0], [-3.56, 0.97, 33.04], [-4.11, -1.81, 33.33], [-7.91, 2.79, 8.1], [-11.35, -2.43, 8.3], [-7.89, 0.23, 8.01], [-9.63, -3.91, 7.53], [-9.97, -0.14, 9.25], [-7.06, -5.06, 9.45], [-10.35, -7.17, 9.71], [-8.46, -3.24, 9.35], [-12.1, -1.05, 10.07], [-12.03, -4.18, 10.84], [-8.02, 0.38, 11.43], [-9.63, -3.77, 11.28], [-10.58, 1.81, 11.61], [-10.29, -1.59, 12.21], [-7.11, -1.59, 12.61], [-10.77, -6.38, 13.22], [-6.18, -3.73, 13.28], [-11.33, 0.35, 13.41], [-8.47, -4.21, 14.0], [-8.54, -0.98, 14.94], [-11.75, -3.1, 15.06], [-9.85, 0.89, 15.06], [-10.44, -4.97, 15.19], [-13.42, -0.22, 16.13], [-6.38, -3.64, 16.72], [-11.13, 0.26, 16.85], [-8.87, -2.39, 16.9], [-9.01, -5.58, 17.52], [-8.64, 2.39, 17.97], [-12.3, -2.39, 18.58], [-7.71, 0.26, 18.64], [-9.81, -3.64, 18.76], [-9.99, -0.22, 19.36], [-7.01, -4.97, 20.29], [-10.23, -7.09, 20.42], [-8.33, -3.1, 20.42], [-11.97, -0.98, 20.55], [-11.89, -4.21, 21.49], [-7.91, 0.35, 22.08], [-9.61, -3.73, 22.21], [-10.4, 1.6, 22.26], [-10.54, -1.59, 22.87], [-7.11, -1.59, 23.33], [-10.77, -6.38, 23.94], [-6.18, -3.73, 23.99], [-11.33, 0.35, 24.12], [-8.47, -4.21, 24.71], [-8.54, -0.98, 25.65], [-11.75, -3.1, 25.78], [-9.85, 0.89, 25.78], [-10.44, -4.97, 25.9], [-13.42, -0.22, 26.84], [-6.38, -3.64, 27.44], [-11.13, 0.26, 27.56], [-8.87, -2.39, 27.62], [-8.94, -5.52, 28.38], [-8.76, 2.45, 28.82], [-12.34, -2.3, 29.16], [-7.58, 0.34, 29.26], [-9.57, -3.55, 29.78], [-9.89, -0.22, 29.86], [-6.7, -4.86, 31.11], [-10.35, -7.3, 31.27], [-7.61, -2.83, 30.89], [-11.86, -0.98, 31.09], [-10.54, -4.62, 31.98], [-8.32, 0.73, 32.55], [-8.29, -2.82, 33.09], [-8.15, -5.93, 32.94], [-10.09, -0.92, 33.1], [-7.61, 1.77, 55.66], [-5.63, 0.23, 56.47], [-4.27, 0.58, 54.18], [-3.52, 3.12, 54.07], [-8.04, 1.59, 51.93], [-5.75, 0.15, 51.95], [-4.25, 0.6, 49.78], [-3.5, 3.14, 49.78], [-8.06, 1.6, 47.62], [-5.78, 0.15, 47.62], [-4.25, 0.6, 45.47], [-3.5, 3.14, 45.47], [-8.06, 1.6, 43.31], [-5.78, 0.15, 43.31], [-4.25, 0.6, 41.15], [-3.5, 3.14, 41.15], [-8.08, 1.6, 38.95], [-5.8, 0.16, 39.04], [-4.18, 0.6, 36.99], [-3.48, 3.15, 36.67], [-7.86, 1.48, 34.69], [-5.55, 0.21, 34.8], [-1.52, 3.77, 55.66], [-10.19, -5.76, 56.47], [-8.83, -5.4, 54.18], [-8.08, -2.86, 54.07], [-1.95, 3.59, 51.93], [-10.31, -5.83, 51.95], [-8.81, -5.38, 49.78], [-8.06, -2.84, 49.78], [-1.97, 3.59, 47.62], [-10.34, -5.84, 47.62], [-8.81, -5.38, 45.47], [-8.06, -2.84, 45.47], [-1.97, 3.59, 43.31], [-10.34, -5.84, 43.31], [-8.81, -5.38, 41.15], [-8.06, -2.84, 41.15], [-2.0, 3.57, 38.93], [-10.33, -5.83, 38.97], [-8.72, -5.33, 36.86], [-8.18, -2.75, 36.91], [-1.91, 3.61, 34.46], [-10.25, -5.78, 34.72], [-6.08, -2.22, 55.66], [-7.16, 4.22, 56.47], [-5.8, 4.57, 54.18], [-1.99, -0.87, 54.07], [-6.52, -2.39, 51.93], [-7.28, 4.14, 51.95], [-5.78, 4.59, 49.78], [-1.97, -0.85, 49.78], [-6.53, -2.39, 47.62], [-7.3, 4.14, 47.62], [-5.78, 4.59, 45.47], [-1.97, -0.85, 45.47], [-6.53, -2.39, 43.31], [-7.3, 4.14, 43.31], [-5.78, 4.59, 41.15], [-1.97, -0.85, 41.15], [-6.51, -2.38, 38.99], [-7.28, 4.13, 39.0], [-5.8, 4.57, 36.8], [-1.97, -0.87, 36.8], [-6.74, -2.22, 34.74], [-7.81, 4.06, 35.11], [-3.05, 7.76, 55.66], [-11.72, -1.77, 56.47], [-10.36, -1.41, 54.18], [-9.61, 1.13, 54.07], [-3.48, 7.58, 51.93], [-11.84, -1.85, 51.95], [-10.34, -1.39, 49.78], [-9.58, 1.14, 49.78], [-3.49, 7.58, 47.62], [-11.86, -1.85, 47.62], [-10.34, -1.39, 45.47], [-9.58, 1.14, 45.47], [-3.49, 7.58, 43.31], [-11.86, -1.85, 43.31], [-10.34, -1.39, 41.15], [-9.58, 1.14, 41.15], [-3.52, 7.59, 38.98], [-11.95, -1.86, 39.11], [-10.49, -1.43, 36.97], [-9.59, 1.05, 36.75], [-3.42, 7.66, 34.73], [-11.92, -1.83, 34.79]], "largest_force_eV_per_A": 0.054}, "notes_on_the_results": {"warnings": ["The joined cell has rearranged, moving an atom of S in Ag₃AsS₃ by 1.6 Å, and another search could end elsewhere."]}, "run_times": ["structure search with the learned potential PET-MAD and D3 (228 atoms): 515 s on 16 vCPUs (AMD EPYC).", "r²SCAN+rVV10 potentials and edges of a bulk crystal in our DFT code, 2 runs (2 to 14 atoms): 8 to 33 s each on 16 vCPUs (AMD EPYC).", "HSE06 band edges of a bulk crystal in our DFT code, 2 runs (2 to 14 atoms): 15 to 117 s each on 16 vCPUs (AMD EPYC).", "r²SCAN+rVV10 relaxation of a slab in our DFT code, 3 runs (88 to 228 atoms): 45 to 760 s each on 16 vCPUs (AMD EPYC).", "r²SCAN+rVV10 single point of a slab in our DFT code, 3 runs (88 to 228 atoms): 57 to 485 s each on 16 vCPUs (AMD EPYC, Intel Xeon)."]}